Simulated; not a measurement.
{"material": "Pm-3n Nb₃Au(100) on P2₁/c La₂SiO₅(100)", "family": "metals on semiconductors and insulators", "design": {"substrate": "La2SiO5", "film": "Nb3Au", "fit": 1}, "method": "One abrupt interface between two stoichiometric slabs in vacuum, at 0 K, with the film strained to the substrate. Indices are on the axes of each space group's standard setting. Each crystal was relaxed beforehand in r²SCAN+rVV10 in VASP. The learned potential PET-MAD ranked its faces and endings, and with D3 chose the arrangement, and but for magnetic metals and some other magnets set the film's thinning and inner displacements and each slab's far face, which DFT holds as they are. r²SCAN+rVV10 in our DFT code (PAW, 480 eV, dipole correction) relaxed up to 6 Å on each side of the interface, and the same atoms of each slab alone, for up to three pairs of endings. The values are those of the pair with the highest work of separation less the cost of its two cuts, which is the potential's less what the bare slabs gain in DFT. Band edges are those of the unstrained bulk crystals in HSE06, plus any spin–orbit shift from r²SCAN in VASP, lined up by the atoms' potentials in each slab's middle, and followed to the interface along any field there.", "check_against_measurements": {"summary": "The barriers were compared with published measurements on 249 pairs, whatever face was measured and with a pair's two barriers related by its measured gap, and were 0.45 eV off for electrons and 0.53 for holes (root mean square), with the largest misses on wide gaps. Their differences between two substrates under one metal beat predicting none, though for electrons only narrowly without the gaps of over 5 eV, but those between two metals on one substrate didn't: they were 0.44 eV off against 0.38, though 70% of those measured at 0.2 eV or more had the right sign. The works were compared with those of 62 pairs, mostly from liquid drops on ceramics or glass and then raised by 28% (the median by which the solid metals' calculated surface energies exceed their liquids' measured surface tensions), and were 0.76 J/m² too high on average, most of all on nitrides, SiC and diamond, and their differences were worse than predicting none (1.04 against 0.54 J/m²). The dipole is unchecked. Where two metals' barriers were calculated to differ by 0.65 eV or more, the measured difference was typically a third of that, so a ranking of metals is the calculation's, and may not hold in real contacts. The 25 electron barriers that were calculated at 0.6 eV or less, with 1.5 eV or more for holes, were 0.5 eV too low on average. About a fifth of the library was added after this comparison: most of its magnets, ordered alloys and semimetals, every crystal of over 24 atoms, and those with Pr, Nd or a noble gas. Eleven electron barriers with those metals, seven of them Cr's, were then 0.77 eV off, or 0.43 without Cr on BN, which was 2.2 eV too low. Three more were stopped unfinished.", "properties": {"electron barrier": {"bar": "missed, with an error in a change of substrate of 0.63 eV, against a bar of 0.40 and 1.31 for predicting no change", "least_change_taken_as_resolved": "0.65 eV"}, "hole barrier": {"bar": "missed, with an error in a change of substrate of 0.80 eV, against a bar of 0.40 and 1.71 for predicting no change", "least_change_taken_as_resolved": "0.8 eV"}}, "failed": {"a barrier's change between two metals on one substrate": "an error of 0.44 eV, against a bar of 0.40 and 0.38 for predicting no change", "work of separation": "an error in a change of 1.04 J/m², against a bar of 0.45 and 0.54 for predicting no change"}}, "known_limit": "Against measurements of liquid metals on crystals with a gap, this method's works of separation did worse than predicting no change. They are those of ideal, clean faces, and can be many times the measured ones, above all on diamond, SiC and nitrides.", "warnings": ["Only those faces of La₂SiO₅ that have small cells were tried, so it may have one of lower energy.", "Nothing tests how far the two crystals would react in time, or whether this interface could be grown. Other faces, endings or oxygen contents can give very different values."], "substrate": {"formula": "La2SiO5", "space_group": "P2_1/c", "lattice_lengths_A": [9.279, 7.502, 7.012], "face": "(100)", "cells_in_the_ending": 1, "outer_planes_before_relaxing": "La₂O₂, O₂ at 0.4 Å, Si₂O₂ at 1.0 Å, O₄ at 2.6 Å", "on_the_relaxed_bare_face": "each element's outermost atom lies at a depth of 0.0 Å for O, 0.1 Å for La and 0.6 Å for Si", "hse06_gap_eV": 6.24, "r2scan_rvv10_gap_without_spin_orbit_coupling_eV": 5.07, "spin_orbit_coupling_included": true, "bare_ionisation_energy_eV": 6.05, "bare_electron_affinity_eV": -0.2}, "film": {"formula": "Nb3Au", "space_group": "Pm-3n", "lattice_lengths_A": [5.203, 5.203, 5.203], "face": "(100)", "cells_in_the_ending": 1, "outer_planes_before_relaxing": "Nb₂Au, Nb at 1.3 Å, Nb₂Au at 2.6 Å", "on_the_relaxed_bare_face": "each element's outermost atom lies at a depth of 0.0 Å for Au and 0.2 Å for Nb", "note": "The lattice lengths are the unstrained crystal's, and the bare levels the strained film's.", "bare_work_function_eV": 4.58}, "fit": "2 cells of Nb₃Au(100) on 1 of La₂SiO₅(100), with [01-1] along [001], in 52.6 Å² and 136 atoms; the film is strained by +1.9% and −4.7% in the plane and +1.2% along its normal", "values": {"electron_barrier_eV": 2.39, "hole_barrier_eV": 3.86, "work_of_separation_J_per_m2": 1.96, "shortest_distance_across_A": 2.08, "interface_dipole_eV": 2.39}, "standard_errors": {}, "definitions": {"electron_barrier_eV": "The substrate's conduction edge less the Fermi level.", "hole_barrier_eV": "The Fermi level less the substrate's valence edge.", "work_of_separation_J_per_m2": "The energy to part the interface into two relaxed slabs, with the film still strained.", "shortest_distance_across_A": "The shortest distance between an atom of the substrate and one of the film.", "interface_dipole_eV": "How far joining raises the film's levels against the substrate's, from where a common vacuum level puts them."}, "search": ["the learned potential PET-MAD, with D3's dispersion, relaxed 32 placings of 2 pairs of endings, and has a work of separation of 1.91 J/m² for this one", "La₂SiO₅ ends, before relaxing and in one cell of its face, in La₂O₂, O₂ at 0.4 Å, Si₂O₂ at 1.0 Å, O₄ at 2.6 Å", "Nb₃Au ends, before relaxing and in one cell of its face, in Nb₂Au, Nb at 1.3 Å, Nb₂Au at 2.6 Å"], "other_endings": ["in the same DFT with Nb₃Au ending in Nb, Nb₂Au at 1.3 Å, Nb at 2.6 Å, which ranks 0.36 J/m² behind: electron barrier 1.85 eV, hole barrier 4.39 eV, dipole +2.16 eV and work of separation 1.59 J/m², with a bare work function of 3.81 eV for Nb₃Au and Nb–O nearest across (its joined cell's furthest atom, of La, moved 0.66 Å)"], "bonding": "shortest distance across 2.08 Å (Nb–O, the film's atom first); contacts within 1.17 times their covalent radii and 0.7 Å of both atoms' shortest: Nb–O 5.7 per nm² at 2.08–2.17 Å, Au–La 5.7 per nm² at 3.18–3.70 Å, Nb–La 5.7 per nm² at 3.45–3.87 Å", "structure": {"cell_A": [[7.012, 0.0, 0.0], [0.0, 7.502, 0.0], [0.0, 0.0, 51.84]], "symbols": "O O La La O O Si Si O O O O O O La La La La O O O O O O Si Si O O La La O O O O La La O O Si Si O O O O O O La La La La O O O O O O Si Si O O La La O O O O La La O O Si Si O O O O O O La La La La O O O O O O Si Si O O La La O O Nb Nb Nb Au Nb Nb Nb Au Nb Nb Nb Au Nb Nb Nb Au Nb Nb Nb Au Nb Nb Nb Au Nb Nb Nb Au Nb Nb Nb Au Nb Nb Nb Au Nb Nb Nb Au", "substrate_atoms": 96, "positions_from_the_learned_potential_A": [[3.19, 2.06, 6.84], [6.69, 1.68, 6.85], [3.08, 4.42, 6.82], [6.58, 6.83, 6.82], [5.38, 4.18, 6.8], [1.88, 7.06, 6.8], [3.0, 0.57, 7.43], [6.5, 3.17, 7.44], [0.81, 4.18, 7.47], [4.32, 7.07, 7.47], [2.75, 0.82, 9.07], [6.26, 2.93, 9.08], [3.13, 4.63, 9.07], [6.64, 6.61, 9.07], [0.79, 4.69, 9.96], [4.3, 6.56, 9.95], [4.02, 2.74, 10.2], [0.52, 1.01, 10.2], [1.76, 2.82, 11.08], [5.26, 0.93, 11.08], [2.02, 6.49, 11.15], [5.53, 4.76, 11.15], [4.12, 3.22, 12.66], [0.61, 0.53, 12.66], [1.83, 6.92, 12.72], [5.33, 4.34, 12.72], [6.6, 3.47, 13.29], [3.09, 0.28, 13.29], [1.92, 2.6, 13.51], [5.43, 1.15, 13.51], [1.59, 5.65, 13.67], [5.09, 5.61, 13.67], [0.29, 1.86, 15.3], [3.79, 1.89, 15.3], [6.96, 4.91, 15.46], [3.46, 6.35, 15.46], [2.29, 4.03, 15.68], [5.79, 7.22, 15.68], [0.05, 0.58, 16.26], [3.55, 3.17, 16.26], [4.77, 4.28, 16.31], [1.26, 6.97, 16.31], [6.86, 0.99, 17.83], [3.36, 2.76, 17.83], [0.12, 4.7, 17.89], [3.62, 6.55, 17.89], [4.86, 4.69, 18.78], [1.36, 6.57, 18.78], [1.06, 2.82, 18.98], [4.57, 0.94, 18.98], [5.81, 2.8, 19.88], [2.3, 0.95, 19.88], [6.07, 6.51, 19.93], [2.57, 4.74, 19.93], [1.16, 3.22, 21.46], [4.66, 0.53, 21.46], [5.88, 6.92, 21.51], [2.37, 4.34, 21.51], [3.64, 3.47, 22.09], [0.13, 0.28, 22.09], [5.97, 2.6, 22.3], [2.47, 1.15, 22.3], [5.64, 5.65, 22.46], [2.13, 5.61, 22.46], [4.34, 1.86, 24.1], [0.83, 1.89, 24.1], [4.0, 4.91, 24.25], [0.5, 6.35, 24.25], [6.34, 4.03, 24.47], [2.83, 7.22, 24.47], [4.1, 0.58, 25.05], [0.59, 3.17, 25.05], [1.8, 4.28, 25.1], [5.31, 6.97, 25.1], [3.9, 1.0, 26.61], [0.37, 2.78, 26.63], [4.14, 4.68, 26.72], [0.65, 6.51, 26.7], [1.92, 4.76, 27.66], [5.41, 6.49, 27.55], [5.11, 2.75, 27.76], [1.59, 0.94, 27.74], [2.77, 2.79, 28.61], [6.3, 0.85, 28.66], [3.25, 6.81, 28.67], [6.63, 4.59, 28.93], [5.11, 2.96, 30.21], [1.6, 0.46, 30.24], [2.78, 6.81, 30.25], [6.26, 4.12, 30.45], [0.39, 3.23, 31.26], [3.95, 7.46, 31.21], [2.81, 3.01, 30.94], [6.35, 0.7, 31.03], [2.35, 5.26, 30.42], [5.77, 5.4, 31.3], [2.82, 4.33, 45.04], [0.24, 3.39, 43.81], [1.91, 1.53, 43.81], [1.07, 6.21, 44.01], [2.83, 4.34, 42.61], [0.23, 5.26, 41.3], [5.42, 3.43, 41.3], [1.07, 2.46, 41.23], [2.82, 4.34, 39.96], [0.23, 3.43, 38.65], [1.91, 1.5, 38.65], [1.07, 6.22, 38.64], [2.84, 4.35, 37.27], [0.24, 5.24, 35.98], [5.44, 3.47, 36.07], [1.04, 2.49, 36.13], [2.85, 4.31, 34.59], [0.3, 3.32, 33.4], [1.96, 1.45, 33.84], [1.19, 6.22, 33.44], [6.33, 0.58, 45.04], [3.74, 7.14, 43.81], [5.41, 5.28, 43.81], [4.58, 2.46, 44.01], [6.33, 0.59, 42.61], [3.73, 1.51, 41.3], [1.92, 7.18, 41.3], [4.58, 6.22, 41.23], [6.33, 0.59, 39.96], [3.74, 7.18, 38.65], [5.42, 5.25, 38.65], [4.58, 2.47, 38.64], [6.32, 0.56, 37.28], [3.78, 1.49, 36.08], [1.94, 7.16, 36.1], [4.58, 6.21, 35.98], [6.34, 0.53, 34.59], [3.81, 7.2, 33.29], [5.53, 5.29, 33.34], [4.65, 2.47, 33.49]], "relaxed_positions_A": [[3.19, 2.06, 6.84], [6.69, 1.68, 6.85], [3.08, 4.42, 6.82], [6.58, 6.83, 6.82], [5.38, 4.18, 6.8], [1.88, 7.06, 6.8], [3.0, 0.57, 7.43], [6.5, 3.17, 7.44], [0.81, 4.18, 7.47], [4.32, 7.07, 7.47], [2.75, 0.82, 9.07], [6.26, 2.93, 9.08], [3.13, 4.63, 9.07], [6.64, 6.61, 9.07], [0.79, 4.69, 9.96], [4.3, 6.56, 9.95], [4.02, 2.74, 10.2], [0.52, 1.01, 10.2], [1.76, 2.82, 11.08], [5.26, 0.93, 11.08], [2.02, 6.49, 11.15], [5.53, 4.76, 11.15], [4.12, 3.22, 12.66], [0.61, 0.53, 12.66], [1.83, 6.92, 12.72], [5.33, 4.34, 12.72], [6.6, 3.47, 13.29], [3.09, 0.28, 13.29], [1.92, 2.6, 13.51], [5.43, 1.15, 13.51], [1.59, 5.65, 13.67], [5.09, 5.61, 13.67], [0.29, 1.86, 15.3], [3.79, 1.89, 15.3], [6.96, 4.91, 15.46], [3.46, 6.35, 15.46], [2.29, 4.03, 15.68], [5.79, 7.22, 15.68], [0.05, 0.58, 16.26], [3.55, 3.17, 16.26], [4.77, 4.28, 16.31], [1.26, 6.97, 16.31], [6.86, 0.99, 17.83], [3.36, 2.76, 17.83], [0.12, 4.7, 17.89], [3.62, 6.55, 17.89], [4.86, 4.69, 18.78], [1.36, 6.57, 18.78], [1.06, 2.82, 18.98], [4.57, 0.94, 18.98], [5.81, 2.8, 19.88], [2.3, 0.95, 19.88], [6.07, 6.51, 19.93], [2.57, 4.74, 19.93], [1.16, 3.22, 21.46], [4.66, 0.53, 21.46], [5.88, 6.92, 21.51], [2.37, 4.34, 21.51], [3.64, 3.47, 22.09], [0.13, 0.28, 22.09], [5.97, 2.6, 22.3], [2.47, 1.15, 22.3], [5.64, 5.65, 22.46], [2.13, 5.61, 22.46], [4.34, 1.86, 24.1], [0.83, 1.89, 24.1], [4.0, 4.91, 24.25], [0.5, 6.35, 24.25], [6.34, 4.03, 24.47], [2.83, 7.22, 24.47], [4.1, 0.58, 25.05], [0.59, 3.17, 25.05], [1.8, 4.28, 25.1], [5.31, 6.97, 25.1], [3.9, 1.0, 26.61], [0.37, 2.78, 26.63], [4.15, 4.68, 26.72], [0.66, 6.54, 26.7], [1.91, 4.76, 27.67], [5.41, 6.5, 27.54], [5.1, 2.76, 27.77], [1.6, 0.96, 27.78], [2.77, 2.81, 28.63], [6.3, 0.85, 28.68], [3.26, 6.82, 28.67], [6.63, 4.6, 28.92], [5.09, 2.99, 30.2], [1.6, 0.48, 30.27], [2.76, 6.81, 30.25], [6.27, 4.12, 30.44], [0.37, 3.21, 31.28], [3.93, 7.35, 31.27], [2.82, 3.11, 30.98], [6.33, 0.67, 31.05], [2.27, 5.27, 30.37], [5.81, 5.4, 31.33], [2.88, 4.29, 45.08], [0.3, 3.35, 43.85], [1.97, 1.49, 43.85], [1.14, 6.17, 44.05], [2.89, 4.3, 42.65], [0.29, 5.22, 41.34], [5.49, 3.39, 41.34], [1.14, 2.43, 41.27], [2.88, 4.3, 40.01], [0.29, 3.39, 38.69], [1.98, 1.46, 38.69], [1.13, 6.18, 38.69], [2.89, 4.33, 37.37], [0.27, 5.24, 36.08], [5.49, 3.37, 36.09], [1.1, 2.48, 36.14], [2.86, 4.29, 34.68], [0.26, 3.26, 33.44], [1.94, 1.35, 33.82], [1.19, 6.15, 33.52], [6.39, 0.54, 45.08], [3.81, 7.11, 43.85], [5.48, 5.24, 43.85], [4.64, 2.42, 44.05], [6.4, 0.55, 42.65], [3.8, 1.47, 41.34], [1.98, 7.14, 41.34], [4.64, 6.18, 41.27], [6.39, 0.55, 40.01], [3.8, 7.14, 38.69], [5.48, 5.21, 38.69], [4.64, 2.43, 38.69], [6.38, 0.51, 37.37], [3.79, 1.47, 36.13], [2.0, 7.15, 36.12], [4.62, 6.15, 35.99], [6.34, 0.55, 34.65], [3.82, 7.12, 33.36], [5.57, 5.26, 33.4], [4.6, 2.43, 33.52]], "largest_force_eV_per_A": 0.078}, "run_times": ["structure search with the learned potential PET-MAD and D3 (136 atoms): 397 s on 16 vCPUs (AMD EPYC).", "r²SCAN+rVV10 potentials and edges of a bulk crystal in our DFT code (32 atoms): 19 s on 16 vCPUs (Intel Xeon).", "HSE06 band edges of a bulk crystal in our DFT code (32 atoms): 12 s on 60 vCPUs (AMD EPYC).", "r²SCAN+rVV10 relaxation of a slab in our DFT code, 5 runs (40 to 136 atoms): 75 to 772 s each on 16 vCPUs (Intel Xeon).", "r²SCAN+rVV10 single point of a slab in our DFT code, 5 runs (40 to 136 atoms): 47 to 663 s each on 16 vCPUs (Intel Xeon)."]}